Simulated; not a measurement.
{"material": "P4/nmm SnO(001) on Fm-3m PbS(100)", "family": "junctions of semiconductors and insulators", "design": {"substrate": "PbS", "film": "SnO", "fit": 1}, "method": "One abrupt interface between two stoichiometric slabs in vacuum, at 0 K, with the film strained to the substrate. Indices are on the axes of each space group's standard setting. Each crystal was relaxed beforehand in r²SCAN+rVV10 in VASP. The learned potential PET-MAD ranked its faces and endings, and with D3 chose the arrangement, and but for magnetic metals and some other magnets set the film's thinning and inner displacements and each slab's far face, which DFT holds as they are. r²SCAN+rVV10 in our DFT code (PAW, 480 eV, dipole correction) relaxed up to 6 Å on each side of the interface, and the same atoms of each slab alone, for up to three pairs of endings. The values are those of the pair with the highest work of separation less the cost of its two cuts, which is the potential's less what the bare slabs gain in DFT. Band edges are those of the unstrained bulk crystals in HSE06, plus any spin–orbit shift, lined up by the atoms' potentials in each slab's middle, and followed to the interface along any field there. The spin–orbit shifts of PbS and SnO are HSE06's own, on that build. They're how far the whole zone's edges move, against the mean potential, when the coupling is turned on.", "check_against_measurements": {"summary": "The valence offsets were compared with published measurements on 103 pairs, whatever face was measured, and the conduction offsets on 40, many of them derived from measured gaps. They were 0.91 and 0.93 eV off (root mean square). Half of the valence offsets were within 0.38 eV, but 19 missed by over 1 eV, and the worst by 3.9 eV. Sorted afterwards, those with a face that is said to be made neutral by a partly filled plane, or with a warning of a field, did no better than predicting no change, and those with a gap of over 6 eV were about 1.2 eV off. The work and the dipole are unchecked. About a fifth of the library was added after this comparison: most of its magnets, ordered alloys and semimetals, every crystal of over 24 atoms, and those with Pr, Nd or a noble gas.", "properties": {"valence offset": {"bar": "missed, with a mean error in a change of 0.92 eV, against a bar of 0.35 and 1.76 for predicting no change", "least_change_taken_as_resolved": "0.95 eV"}, "conduction offset": {"bar": "missed, with a mean error in a change of 0.70 eV, against a bar of 0.35 and 1.42 for predicting no change", "least_change_taken_as_resolved": "0.95 eV"}}}, "known_limit": "Our DFT code often warns that a k-mesh, which is shifted off Γ, lacks the crystal's symmetry. For 107 bulk crystals with that warning, the HSE06 gaps were within 0.1 eV of VASP's. Its effect on the slabs is untested.", "warnings": ["Nothing tests how far the two crystals would react in time, or whether this interface could be grown. Other faces, endings or oxygen contents can give very different values."], "caution": "Some of these results are doubtful; see the notes after them.", "substrate": {"formula": "PbS", "space_group": "Fm-3m", "lattice_lengths_A": [5.944, 5.944, 5.944], "face": "(100)", "cells_in_the_ending": 1, "outer_planes_before_relaxing": "PbS, PbS at 3.0 Å", "on_the_relaxed_bare_face": "each element's outermost atom lies at a depth of 0.0 Å for Pb and 0.0 Å for S", "hse06_gap_eV": 0.3, "r2scan_rvv10_gap_without_spin_orbit_coupling_eV": 0.59, "spin_orbit_coupling_included": true, "bare_ionisation_energy_eV": 4.4, "bare_electron_affinity_eV": 4.1}, "film": {"formula": "SnO", "space_group": "P4/nmm", "lattice_lengths_A": [3.797, 3.797, 4.771], "face": "(001)", "cells_in_the_ending": 1, "outer_planes_before_relaxing": "Sn, O₂ at 1.2 Å, Sn at 2.3 Å", "on_the_relaxed_bare_face": "each element's outermost atom lies at a depth of 0.0 Å for Sn and 1.2 Å for O", "note": "The lattice lengths are the unstrained crystal's, and the bare levels the strained film's.", "hse06_gap_eV": 0.24, "r2scan_rvv10_gap_without_spin_orbit_coupling_eV": -0.01, "spin_orbit_coupling_included": true, "bare_ionisation_energy_eV": 4.37, "bare_electron_affinity_eV": 4.14}, "fit": "5 cells of SnO(001) on 4 of PbS(100), with [2-10] along [011], in 70.7 Å² and 164 atoms; the film is strained by −1.0% and −1.0% in the plane and +0.9% along its normal", "values": {"valence_offset_eV": -0.06, "conduction_offset_eV": -0.13, "work_of_separation_J_per_m2": 0.32, "shortest_distance_across_A": 3.54, "interface_dipole_eV": -0.09, "alignment": "between types I and II, as the two valence edges are nearly level"}, "standard_errors": {"valence_offset_eV": 0.2, "conduction_offset_eV": 0.2, "interface_dipole_eV": 0.2}, "definitions": {"valence_offset_eV": "The film's valence edge less the substrate's.", "conduction_offset_eV": "The film's conduction edge less the substrate's.", "work_of_separation_J_per_m2": "The energy to part the interface into two relaxed slabs, with the film still strained.", "shortest_distance_across_A": "The shortest distance between an atom of the substrate and one of the film.", "interface_dipole_eV": "How far joining raises the film's levels against the substrate's, from where a common vacuum level puts them.", "standard_errors": "Rough allowances for tied endings, a field in a slab, charge in r²SCAN's bands or a semimetal's gap on the k-mesh. They aren't statistical, and leave out the method's own error."}, "search": ["the learned potential PET-MAD, with D3's dispersion, relaxed 32 placings, and has a work of separation of 0.32 J/m² for this one", "PbS ends, before relaxing and in one cell of its face, in PbS, PbS at 3.0 Å", "SnO ends, before relaxing and in one cell of its face, in Sn, O₂ at 1.2 Å, Sn at 2.3 Å"], "other_endings": [], "bonding": "shortest distance across 3.54 Å (Sn–Pb, the film's atom first); contacts within 1.17 times their covalent radii and 0.7 Å of both atoms' shortest: none", "structure": {"cell_A": [[8.407, 0.0, 0.0], [0.0, 8.407, 0.0], [0.0, 0.0, 60.48]], "symbols": "Pb S Pb S Pb S Pb S Pb S Pb S Pb S Pb S Pb S Pb S Pb S Pb S Pb S Pb S Pb S Pb S Pb S Pb S Pb S Pb S Pb S Pb S Pb S Pb S Pb S Pb S Pb S Pb S Pb S Pb S Pb S Pb S Sn O O Sn Sn O O Sn Sn O O Sn Sn O O Sn Sn O O Sn Sn O O Sn Sn O O Sn Sn O O Sn Sn O O Sn Sn O O Sn Sn O O Sn Sn O O Sn Sn O O Sn Sn O O Sn Sn O O Sn Sn O O Sn Sn O O Sn Sn O O Sn Sn O O Sn Sn O O Sn Sn O O Sn Sn O O Sn Sn O O Sn Sn O O Sn Sn O O Sn", "substrate_atoms": 64, "positions_from_the_learned_potential_A": [[2.11, 2.1, 7.17], [0.01, 0.01, 7.22], [0.0, 8.4, 10.0], [2.11, 2.1, 9.95], [2.1, 2.1, 13.1], [0.0, 0.0, 13.1], [0.0, 0.0, 16.08], [2.1, 2.1, 16.08], [2.1, 2.1, 19.05], [0.0, 0.0, 19.05], [0.0, 0.0, 22.02], [2.1, 2.1, 22.02], [2.1, 2.1, 25.13], [8.41, 8.39, 25.17], [8.41, 0.02, 28.0], [2.09, 2.1, 27.9], [2.11, 6.31, 7.17], [0.01, 4.21, 7.22], [0.0, 4.2, 10.0], [2.11, 6.3, 9.95], [2.1, 6.3, 13.1], [0.0, 4.2, 13.1], [0.0, 4.2, 16.08], [2.1, 6.3, 16.08], [2.1, 6.3, 19.05], [0.0, 4.2, 19.05], [0.0, 4.2, 22.02], [2.1, 6.3, 22.02], [2.09, 6.31, 25.13], [8.41, 4.2, 25.06], [8.39, 4.19, 27.92], [2.11, 6.3, 27.9], [6.31, 2.1, 7.17], [4.21, 0.01, 7.22], [4.21, 8.4, 10.0], [6.31, 2.1, 9.95], [6.3, 2.1, 13.1], [4.2, 0.0, 13.1], [4.2, 0.0, 16.08], [6.3, 2.1, 16.08], [6.3, 2.1, 19.05], [4.2, 0.0, 19.05], [4.2, 0.0, 22.02], [6.3, 2.1, 22.02], [6.31, 2.09, 25.13], [4.2, 8.4, 25.22], [4.19, 0.0, 28.0], [6.36, 2.08, 27.89], [6.31, 6.31, 7.17], [4.21, 4.21, 7.22], [4.21, 4.2, 10.0], [6.31, 6.3, 9.95], [6.3, 6.3, 13.1], [4.2, 4.2, 13.1], [4.2, 4.2, 16.08], [6.3, 6.3, 16.08], [6.3, 6.3, 19.05], [4.2, 4.2, 19.05], [4.2, 4.2, 22.02], [6.3, 6.3, 22.02], [6.3, 6.29, 25.13], [4.2, 4.19, 25.17], [4.19, 4.23, 28.01], [6.28, 6.26, 27.89], [5.89, 4.9, 53.31], [5.05, 6.59, 52.13], [4.21, 4.06, 52.13], [3.37, 5.74, 50.96], [5.89, 4.9, 48.38], [5.05, 6.58, 47.22], [4.21, 4.06, 47.22], [3.37, 5.74, 46.05], [5.89, 4.9, 43.56], [5.05, 6.58, 42.4], [4.21, 4.06, 42.4], [3.37, 5.74, 41.24], [5.89, 4.9, 38.75], [5.05, 6.58, 37.58], [4.21, 4.06, 37.59], [3.37, 5.74, 36.42], [5.91, 4.92, 33.81], [5.08, 6.6, 32.63], [4.2, 4.06, 32.71], [3.4, 5.72, 31.48], [7.57, 1.54, 53.31], [6.73, 3.22, 52.13], [5.89, 0.7, 52.13], [5.05, 2.38, 50.96], [7.57, 1.53, 48.38], [6.73, 3.22, 47.22], [5.89, 0.69, 47.22], [5.05, 2.38, 46.05], [7.57, 1.53, 43.56], [6.73, 3.22, 42.4], [5.89, 0.69, 42.4], [5.05, 2.38, 41.24], [7.57, 1.53, 38.75], [6.73, 3.22, 37.58], [5.89, 0.69, 37.59], [5.05, 2.38, 36.42], [7.56, 1.58, 33.8], [6.72, 3.25, 32.59], [5.87, 0.74, 32.64], [5.01, 2.4, 31.48], [2.53, 3.22, 53.31], [1.69, 4.9, 52.13], [0.85, 2.38, 52.13], [0.0, 4.06, 50.96], [2.53, 3.22, 48.38], [1.68, 4.9, 47.22], [0.84, 2.38, 47.22], [0.0, 4.06, 46.05], [2.53, 3.22, 43.56], [1.68, 4.9, 42.4], [0.84, 2.38, 42.4], [0.0, 4.06, 41.24], [2.53, 3.22, 38.75], [1.68, 4.9, 37.58], [0.84, 2.38, 37.59], [0.0, 4.06, 36.42], [2.49, 3.21, 33.81], [1.68, 4.88, 32.6], [0.81, 2.39, 32.59], [0.0, 4.07, 31.46], [4.21, 8.27, 53.31], [3.37, 1.54, 52.13], [2.53, 7.43, 52.13], [1.69, 0.7, 50.96], [4.21, 8.26, 48.38], [3.37, 1.53, 47.22], [2.53, 7.42, 47.22], [1.68, 0.69, 46.05], [4.21, 8.26, 43.56], [3.37, 1.53, 42.4], [2.53, 7.42, 42.4], [1.68, 0.69, 41.24], [4.21, 8.26, 38.75], [3.37, 1.53, 37.58], [2.53, 7.42, 37.59], [1.68, 0.69, 36.42], [4.2, 8.26, 33.8], [3.31, 1.52, 32.64], [2.54, 7.38, 32.63], [1.66, 0.67, 31.48], [0.85, 6.59, 53.31], [0.0, 8.27, 52.13], [7.57, 5.74, 52.13], [6.73, 7.43, 50.96], [0.84, 6.58, 48.38], [0.0, 8.26, 47.22], [7.57, 5.74, 47.22], [6.73, 7.42, 46.05], [0.84, 6.58, 43.56], [0.0, 8.26, 42.4], [7.57, 5.74, 42.4], [6.73, 7.42, 41.24], [0.84, 6.58, 38.75], [0.0, 8.26, 37.58], [7.57, 5.74, 37.59], [6.73, 7.42, 36.42], [0.86, 6.56, 33.81], [0.01, 8.27, 32.71], [7.6, 5.76, 32.61], [6.75, 7.46, 31.48]], "relaxed_positions_A": [[2.11, 2.1, 7.17], [0.01, 0.01, 7.22], [0.0, 8.4, 10.0], [2.11, 2.1, 9.95], [2.1, 2.1, 13.1], [0.0, 0.0, 13.1], [0.0, 0.0, 16.08], [2.1, 2.1, 16.08], [2.1, 2.1, 19.05], [0.0, 0.0, 19.05], [0.0, 0.0, 22.02], [2.1, 2.1, 22.02], [2.1, 2.1, 25.12], [8.4, 8.39, 25.19], [8.41, 0.01, 27.98], [2.1, 2.11, 27.9], [2.11, 6.31, 7.17], [0.01, 4.21, 7.22], [0.0, 4.2, 10.0], [2.11, 6.3, 9.95], [2.1, 6.3, 13.1], [0.0, 4.2, 13.1], [0.0, 4.2, 16.08], [2.1, 6.3, 16.08], [2.1, 6.3, 19.05], [0.0, 4.2, 19.05], [0.0, 4.2, 22.02], [2.1, 6.3, 22.02], [2.1, 6.3, 25.11], [8.41, 4.2, 25.06], [8.4, 4.2, 27.89], [2.09, 6.31, 27.89], [6.31, 2.1, 7.17], [4.21, 0.01, 7.22], [4.21, 8.4, 10.0], [6.31, 2.1, 9.95], [6.3, 2.1, 13.1], [4.2, 0.0, 13.1], [4.2, 0.0, 16.08], [6.3, 2.1, 16.08], [6.3, 2.1, 19.05], [4.2, 0.0, 19.05], [4.2, 0.0, 22.02], [6.3, 2.1, 22.02], [6.31, 2.1, 25.11], [4.21, 8.4, 25.26], [4.19, -0.01, 28.01], [6.35, 2.1, 27.89], [6.31, 6.31, 7.17], [4.21, 4.21, 7.22], [4.21, 4.2, 10.0], [6.31, 6.3, 9.95], [6.3, 6.3, 13.1], [4.2, 4.2, 13.1], [4.2, 4.2, 16.08], [6.3, 6.3, 16.08], [6.3, 6.3, 19.05], [4.2, 4.2, 19.05], [4.2, 4.2, 22.02], [6.3, 6.3, 22.02], [6.3, 6.3, 25.11], [4.2, 4.19, 25.19], [4.2, 4.21, 27.98], [6.29, 6.26, 27.89], [5.89, 4.91, 53.15], [5.05, 6.59, 51.97], [4.21, 4.07, 51.97], [3.37, 5.75, 50.81], [5.89, 4.91, 48.22], [5.05, 6.59, 47.06], [4.21, 4.07, 47.06], [3.37, 5.75, 45.89], [5.89, 4.91, 43.41], [5.05, 6.59, 42.24], [4.21, 4.07, 42.24], [3.37, 5.75, 41.08], [5.89, 4.91, 38.59], [5.05, 6.59, 37.43], [4.21, 4.07, 37.43], [3.37, 5.75, 36.26], [5.91, 4.91, 33.76], [5.08, 6.6, 32.6], [4.2, 4.06, 32.66], [3.4, 5.73, 31.44], [7.57, 1.55, 53.15], [6.73, 3.23, 51.97], [5.89, 0.71, 51.97], [5.05, 2.39, 50.81], [7.57, 1.54, 48.22], [6.73, 3.22, 47.06], [5.89, 0.7, 47.06], [5.05, 2.38, 45.89], [7.57, 1.54, 43.41], [6.73, 3.22, 42.24], [5.89, 0.7, 42.24], [5.05, 2.38, 41.08], [7.57, 1.54, 38.59], [6.73, 3.22, 37.43], [5.89, 0.7, 37.43], [5.05, 2.38, 36.26], [7.56, 1.57, 33.76], [6.73, 3.25, 32.56], [5.87, 0.74, 32.61], [5.01, 2.4, 31.44], [2.53, 3.23, 53.15], [1.68, 4.91, 51.97], [0.85, 2.39, 51.97], [0.0, 4.07, 50.81], [2.53, 3.23, 48.22], [1.68, 4.91, 47.06], [0.84, 2.39, 47.06], [0.0, 4.07, 45.89], [2.53, 3.23, 43.41], [1.68, 4.91, 42.24], [0.84, 2.39, 42.24], [0.0, 4.07, 41.08], [2.53, 3.23, 38.59], [1.68, 4.91, 37.43], [0.84, 2.39, 37.43], [0.0, 4.07, 36.26], [2.5, 3.22, 33.76], [1.69, 4.89, 32.57], [0.82, 2.39, 32.56], [0.0, 4.07, 31.42], [4.21, 8.28, 53.15], [3.37, 1.55, 51.97], [2.53, 7.44, 51.97], [1.69, 0.71, 50.81], [4.21, 8.27, 48.22], [3.37, 1.54, 47.06], [2.52, 7.43, 47.06], [1.68, 0.7, 45.89], [4.21, 8.27, 43.41], [3.37, 1.54, 42.24], [2.52, 7.43, 42.24], [1.68, 0.7, 41.08], [4.21, 8.27, 38.59], [3.37, 1.54, 37.43], [2.52, 7.43, 37.43], [1.68, 0.7, 36.26], [4.2, 8.27, 33.77], [3.33, 1.53, 32.61], [2.54, 7.39, 32.6], [1.67, 0.67, 31.44], [0.85, 6.59, 53.15], [0.0, 8.28, 51.97], [7.57, 5.75, 51.97], [6.73, 7.44, 50.81], [0.84, 6.59, 48.22], [0.0, 8.27, 47.06], [7.57, 5.75, 47.06], [6.73, 7.43, 45.89], [0.84, 6.59, 43.41], [0.0, 8.27, 42.24], [7.57, 5.75, 42.24], [6.73, 7.43, 41.08], [0.84, 6.59, 38.59], [0.0, 8.27, 37.43], [7.57, 5.75, 37.43], [6.73, 7.43, 36.26], [0.85, 6.57, 33.76], [0.01, 8.27, 32.66], [7.59, 5.75, 32.57], [6.75, 7.46, 31.44]], "largest_force_eV_per_A": 0.039}, "notes_on_the_results": {"warnings": ["Spin–orbit coupling may close or invert PbS's gap, so its edges may be out by a few tenths of an eV.", "r²SCAN all but closes SnO's gap, so its edges are less sure.", "In r²SCAN's narrower gaps the two crystals' bands overlap, so charge that passes between them may make the offsets too small.", "The comparison with measurements had no search of the whole zone, and took every spin–orbit shift from r²SCAN, so it doesn't test how the edges of PbS and SnO are found here."]}, "run_times": ["structure search with the learned potential PET-MAD and D3 (164 atoms): 293 s on 16 vCPUs (Intel Xeon).", "r²SCAN+rVV10 potentials and edges of a bulk crystal in our DFT code, 2 runs (2 to 4 atoms): 5 to 7 s each on 16 vCPUs (AMD EPYC, Intel Xeon).", "HSE06 band edges of a bulk crystal in our DFT code, 2 runs (2 to 4 atoms): 8 s each on 16 vCPUs (AMD EPYC).", "r²SCAN+rVV10 relaxation of a slab in our DFT code, 3 runs (64 to 164 atoms): 37 to 318 s each on 16 vCPUs (AMD EPYC, Intel Xeon).", "r²SCAN+rVV10 single point of a slab in our DFT code (164 atoms): 200 s on 60 vCPUs (Intel Xeon).", "r²SCAN+rVV10 single point of a slab in our DFT code, 2 runs (64 to 100 atoms): 32 to 107 s each on 16 vCPUs (AMD EPYC).", "HSE06 band edges of PbS, at listed points and over the zone, in our DFT code (2 atoms): 9 s on 16 vCPUs (AMD EPYC).", "HSE06 band edges of PbS over the zone, without and with spin–orbit coupling, each started from r²SCAN, in our DFT code (2 atoms): 54 s on 16 vCPUs (Intel Xeon).", "HSE06 band edges of SnO, at listed points and over the zone, in our DFT code (4 atoms): 9 s on 16 vCPUs (AMD EPYC).", "HSE06 band edges of SnO over the zone, without and with spin–orbit coupling, each started from r²SCAN, in our DFT code (4 atoms): 87 s on 16 vCPUs (Intel Xeon)."]}